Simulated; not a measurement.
{"material": "F-43m ThNiSn(110) on Pbam PbZrO₃(100)", "family": "junctions of semiconductors and insulators", "design": {"substrate": "PbZrO3", "film": "ThNiSn", "fit": 1}, "method": "One abrupt interface between two stoichiometric slabs in vacuum, at 0 K, with the film strained to the substrate. Indices are on the axes of each space group's standard setting. Each crystal was relaxed beforehand in r²SCAN+rVV10 in VASP. The learned potential PET-MAD ranked its faces and endings, and with D3 chose the arrangement, and but for magnetic metals and some other magnets set the film's thinning and inner displacements and each slab's far face, which DFT holds as they are. r²SCAN+rVV10 in our DFT code (PAW, 480 eV, dipole correction) relaxed up to 6 Å on each side of the interface, and the same atoms of each slab alone, for up to three pairs of endings. The values are those of the pair with the highest work of separation less the cost of its two cuts, which is the potential's less what the bare slabs gain in DFT. Band edges are those of the unstrained bulk crystals in HSE06, plus any spin–orbit shift from r²SCAN in VASP, lined up by the atoms' potentials in each slab's middle, and followed to the interface along any field there.", "check_against_measurements": {"summary": "The valence offsets were compared with published measurements on 103 pairs, whatever face was measured, and the conduction offsets on 40, many of them derived from measured gaps. They were 0.91 and 0.93 eV off (root mean square). Half of the valence offsets were within 0.38 eV, but 19 missed by over 1 eV, and the worst by 3.9 eV. Sorted afterwards, those with a face that is said to be made neutral by a partly filled plane, or with a warning of a field, did no better than predicting no change, and those with a gap of over 6 eV were about 1.2 eV off. The work and the dipole are unchecked. About a fifth of the library was added after this comparison: most of its magnets, ordered alloys and semimetals, every crystal of over 24 atoms, and those with Pr, Nd or a noble gas.", "properties": {"valence offset": {"bar": "missed, with a mean error in a change of 0.92 eV, against a bar of 0.35 and 1.76 for predicting no change", "least_change_taken_as_resolved": "0.95 eV"}, "conduction offset": {"bar": "missed, with a mean error in a change of 0.70 eV, against a bar of 0.35 and 1.42 for predicting no change", "least_change_taken_as_resolved": "0.95 eV"}}}, "known_limit": "Our DFT code often warns that a k-mesh, which is shifted off Γ, lacks the crystal's symmetry. For 107 bulk crystals with that warning, the HSE06 gaps were within 0.1 eV of VASP's. Its effect on the slabs is untested.", "warnings": ["Only those faces of PbZrO₃ that have small cells were tried, so it may have one of lower energy.", "Nothing tests how far the two crystals would react in time, or whether this interface could be grown. Other faces, endings or oxygen contents can give very different values."], "caution": "Some of these results are doubtful; see the notes after them.", "substrate": {"formula": "PbZrO3", "space_group": "Pbam", "lattice_lengths_A": [5.88, 11.804, 8.193], "face": "(100)", "cells_in_the_ending": 1, "outer_planes_before_relaxing": "O₂, Pb₂Zr₂ at 0.4 Å, O₆ at 1.7 Å, O₂ at 1.9 Å (the cut goes through a plane of Pb₃Zr₄O₃, and leaves it partly filled, with Pb₂Zr₂O)", "on_the_relaxed_bare_face": "each element's outermost atom lies at a depth of 0.0 Å for O, 0.6 Å for Zr and 0.8 Å for Pb", "hse06_gap_eV": 3.53, "r2scan_rvv10_gap_without_spin_orbit_coupling_eV": 3.12, "spin_orbit_coupling_included": true, "bare_ionisation_energy_eV": 5.63, "bare_electron_affinity_eV": 2.1}, "film": {"formula": "ThNiSn", "space_group": "F-43m", "lattice_lengths_A": [6.542, 6.542, 6.542], "face": "(110)", "cells_in_the_ending": 1, "outer_planes_before_relaxing": "ThNiSn, ThNiSn at 2.3 Å", "on_the_relaxed_bare_face": "each element's outermost atom lies at a depth of 0.0 Å for Sn, 0.1 Å for Th and 0.3 Å for Ni", "note": "The lattice lengths are the unstrained crystal's, and the bare levels the strained film's.", "hse06_gap_eV": 0.23, "r2scan_rvv10_gap_without_spin_orbit_coupling_eV": 0.43, "spin_orbit_coupling_included": true, "bare_ionisation_energy_eV": 3.82, "bare_electron_affinity_eV": 3.59}, "fit": "3 cells of ThNiSn(110) on 1 of PbZrO₃(100), with [1-1-2] along [001], in 96.7 Å² and 230 atoms; the film is strained by +4.2% and +2.2% in the plane and −2.6% along its normal", "values": {"valence_offset_eV": 2.44, "conduction_offset_eV": -0.86, "work_of_separation_J_per_m2": 1.42, "shortest_distance_across_A": 2.06, "interface_dipole_eV": 0.63, "alignment": "straddling (type I), with the lower conduction edge in ThNiSn and the higher valence edge in ThNiSn"}, "standard_errors": {}, "definitions": {"valence_offset_eV": "The film's valence edge less the substrate's.", "conduction_offset_eV": "The film's conduction edge less the substrate's.", "work_of_separation_J_per_m2": "The energy to part the interface into two relaxed slabs, with the film still strained.", "shortest_distance_across_A": "The shortest distance between an atom of the substrate and one of the film.", "interface_dipole_eV": "How far joining raises the film's levels against the substrate's, from where a common vacuum level puts them."}, "search": ["the learned potential PET-MAD, with D3's dispersion, relaxed 32 placings of 2 pairs of endings, and has a work of separation of 1.38 J/m² for this one", "PbZrO₃ ends, before relaxing and in one cell of its face, in O₂, Pb₂Zr₂ at 0.4 Å, O₆ at 1.7 Å, O₂ at 1.9 Å (the cut goes through a plane of Pb₃Zr₄O₃, and leaves it partly filled, with Pb₂Zr₂O)", "ThNiSn ends, before relaxing and in one cell of its face, in ThNiSn, ThNiSn at 2.3 Å"], "other_endings": ["in the same DFT with PbZrO₃ ending in PbO₂, PbZr₂ at 0.4 Å, O₆ at 1.7 Å, O₂ at 1.9 Å (the cut goes through a plane of Pb₂Zr₄O₂, and leaves it partly filled, with PbZr₂O₂), which ranks 0.31 J/m² behind: valence offset +1.55 eV, conduction offset −1.76 eV, dipole −0.17 eV and work of separation 1.11 J/m², with a bare ionisation energy of 5.54 eV for PbZrO₃ and Th–O nearest across (its joined cell's furthest atom, of Pb, moved 1.48 Å; less sure, for next to no gap in the joined cell, states deep in a bare slab's gap and a rearranged joined cell)"], "bonding": "shortest distance across 2.06 Å (Ni–O, the film's atom first); contacts within 1.17 times their covalent radii and 0.7 Å of both atoms' shortest: Ni–O 1.0 per nm² at 2.06 Å, Th–O 3.1 per nm² at 2.13–2.21 Å, Ni–Pb 2.1 per nm² at 2.60–2.98 Å, Ni–Zr 1.0 per nm² at 2.73 Å, Sn–Zr 1.0 per nm² at 2.95 Å, Sn–Pb 3.1 per nm² at 3.04–3.23 Å", "structure": {"cell_A": [[8.193, 0.0, 0.0], [0.0, 11.804, 0.0], [0.0, 0.0, 57.6]], "symbols": "O O Zr Zr Pb Pb O O O O O O O O O Pb Pb O Zr Zr Zr Zr O Pb Pb O O O O O O O O O O Pb Pb O Zr Zr Zr Zr O Pb Pb O O O O O O O O O O Pb Pb O Zr Zr Zr Zr O Pb Pb O O O O O O O O O O Pb Pb O Zr Zr Zr Zr O Pb Pb O O O O O O O O O O Pb Pb O Zr Zr Zr Zr O Pb Pb O O O O O O O O O O Pb Pb O Zr Zr Zr Zr O Pb Pb O O O O O O O O O Pb Pb Zr Zr O O Th Ni Sn Th Ni Sn Th Ni Sn Th Ni Sn Th Ni Sn Th Ni Sn Th Ni Sn Th Ni Sn Th Ni Sn Th Ni Sn Th Ni Sn Th Ni Sn Th Ni Sn Th Ni Sn Th Ni Sn Th Ni Sn Th Ni Sn Th Ni Sn Th Ni Sn Th Ni Sn Th Ni Sn Th Ni Sn Th Ni Sn Th Ni Sn Th Ni Sn Th Ni Sn Th Ni Sn Th Ni Sn Th Ni Sn Th Ni Sn", "substrate_atoms": 140, "positions_from_the_learned_potential_A": [[0.01, 1.43, 7.22], [4.1, 1.38, 7.28], [2.07, 1.3, 7.84], [6.13, 1.26, 7.82], [8.16, 4.05, 7.98], [4.18, 4.57, 8.04], [1.9, 2.95, 8.85], [6.3, 2.93, 8.8], [5.84, 5.67, 9.0], [2.52, 5.72, 9.02], [6.1, 11.78, 9.2], [2.06, 11.71, 9.11], [6.6, 8.8, 9.3], [1.73, 8.58, 9.53], [0.02, 4.57, 10.2], [3.66, 7.38, 10.17], [8.13, 7.49, 8.68], [4.12, 3.99, 10.42], [6.16, 10.19, 10.58], [1.99, 10.26, 10.61], [6.13, 4.52, 10.67], [2.07, 4.44, 10.64], [4.07, 9.98, 10.76], [8.17, 1.46, 10.92], [4.15, 1.39, 10.96], [8.19, 10.74, 11.03], [6.38, 2.8, 11.87], [1.81, 2.85, 11.92], [2.43, 0.03, 12.07], [5.75, 0.02, 12.09], [2.3, 5.98, 11.96], [5.98, 5.85, 12.13], [1.86, 9.05, 12.37], [6.35, 9.03, 12.33], [0.0, 1.11, 13.26], [4.1, 10.35, 13.27], [0.0, 10.28, 13.31], [4.1, 1.86, 13.4], [2.05, 7.37, 13.5], [6.14, 7.37, 13.5], [2.05, 1.47, 13.6], [6.14, 1.47, 13.6], [4.1, 7.76, 13.7], [0.0, 4.38, 13.79], [4.1, 4.45, 13.83], [0.0, 7.01, 13.85], [1.79, 3.09, 14.84], [6.41, 3.09, 14.84], [5.75, 5.9, 15.02], [2.44, 5.9, 15.02], [5.96, 0.0, 15.02], [2.23, 0.0, 15.02], [6.41, 8.72, 15.2], [1.79, 8.72, 15.2], [0.0, 4.79, 16.2], [4.1, 7.35, 16.21], [0.0, 7.42, 16.25], [4.1, 4.04, 16.34], [6.14, 10.34, 16.44], [2.05, 10.34, 16.44], [6.14, 4.43, 16.54], [2.05, 4.43, 16.54], [4.1, 9.95, 16.64], [0.0, 1.52, 16.73], [4.1, 1.45, 16.77], [0.0, 10.69, 16.79], [6.41, 2.82, 17.78], [1.79, 2.82, 17.78], [2.44, 0.0, 17.96], [5.75, 0.0, 17.96], [2.23, 5.9, 17.96], [5.96, 5.9, 17.96], [1.79, 8.99, 18.14], [6.41, 8.99, 18.14], [0.0, 1.11, 19.14], [4.1, 10.35, 19.15], [0.0, 10.28, 19.19], [4.1, 1.86, 19.28], [2.05, 7.37, 19.38], [6.14, 7.37, 19.38], [2.05, 1.47, 19.48], [6.14, 1.47, 19.48], [4.1, 7.76, 19.58], [0.0, 4.38, 19.67], [4.1, 4.45, 19.71], [0.0, 7.01, 19.73], [1.79, 3.09, 20.72], [6.41, 3.09, 20.72], [5.75, 5.9, 20.9], [2.44, 5.9, 20.9], [5.96, 0.0, 20.9], [2.23, 0.0, 20.9], [6.41, 8.72, 21.08], [1.79, 8.72, 21.08], [0.0, 4.79, 22.08], [4.1, 7.35, 22.09], [0.0, 7.42, 22.13], [4.1, 4.04, 22.22], [6.14, 10.34, 22.32], [2.05, 10.34, 22.32], [6.14, 4.43, 22.42], [2.05, 4.43, 22.42], [4.1, 9.95, 22.52], [0.04, 1.52, 22.61], [4.08, 1.39, 22.55], [8.19, 10.64, 22.7], [6.56, 2.86, 23.68], [1.65, 2.94, 23.8], [2.43, 0.12, 23.74], [5.7, 0.04, 23.76], [2.18, 5.97, 23.72], [6.16, 5.7, 24.12], [1.85, 9.01, 24.04], [6.39, 8.91, 24.06], [8.19, 0.99, 24.94], [4.08, 10.32, 24.98], [0.04, 10.29, 24.99], [4.07, 1.98, 25.19], [1.99, 7.26, 25.24], [6.22, 7.42, 25.39], [2.04, 1.54, 25.34], [6.12, 1.52, 25.3], [4.15, 7.59, 25.51], [7.92, 4.43, 25.34], [4.43, 4.02, 26.94], [0.01, 6.99, 25.52], [1.41, 2.33, 27.19], [6.52, 3.02, 26.59], [5.89, 5.94, 27.52], [2.46, 5.96, 26.84], [5.87, 11.76, 26.6], [2.46, 11.65, 26.4], [6.31, 8.81, 27.04], [1.95, 8.73, 26.85], [3.89, 7.49, 27.8], [1.26, 5.38, 28.66], [6.33, 10.52, 27.96], [1.96, 10.41, 27.75], [4.03, 10.26, 28.39], [0.16, 11.43, 28.19], [2.15, 5.95, 50.28], [7.55, 6.92, 50.14], [7.68, 4.05, 50.38], [6.23, 5.94, 48.15], [3.46, 6.92, 48.13], [3.51, 3.99, 48.11], [2.11, 5.93, 45.86], [2.13, 3.01, 45.85], [7.58, 3.96, 45.85], [3.47, 9.86, 43.6], [3.49, 6.94, 43.6], [0.75, 7.9, 43.6], [2.11, 5.93, 41.35], [7.59, 6.94, 41.35], [7.58, 3.96, 41.35], [6.2, 5.93, 39.1], [3.49, 6.94, 39.1], [0.75, 7.9, 39.1], [2.11, 5.93, 36.85], [7.59, 6.94, 36.85], [7.58, 3.96, 36.84], [6.2, 5.93, 34.6], [3.49, 6.94, 34.59], [0.75, 7.9, 34.59], [2.06, 5.88, 32.38], [7.58, 6.89, 32.32], [7.61, 3.92, 32.14], [6.27, 5.88, 29.69], [3.38, 6.75, 30.29], [0.83, 8.03, 30.16], [4.88, 2.02, 50.28], [2.08, 2.98, 50.14], [2.22, 0.12, 50.38], [0.76, 2.01, 48.15], [6.19, 2.98, 48.13], [6.24, 0.05, 48.11], [4.84, 1.99, 45.86], [4.86, 10.88, 45.85], [2.12, 0.03, 45.85], [6.2, 5.93, 43.6], [6.22, 3.01, 43.6], [3.48, 3.96, 43.6], [4.84, 1.99, 41.35], [2.13, 3.01, 41.35], [2.12, 0.03, 41.35], [0.74, 1.99, 39.1], [6.22, 3.01, 39.1], [3.48, 3.96, 39.1], [4.84, 1.99, 36.85], [2.13, 3.01, 36.85], [2.12, 0.03, 36.84], [0.74, 1.99, 34.6], [6.22, 3.01, 34.59], [3.48, 3.96, 34.59], [4.75, 2.06, 32.4], [2.03, 2.98, 32.23], [1.95, 0.19, 32.22], [0.63, 1.9, 29.09], [6.13, 2.95, 30.2], [3.55, 3.95, 30.09], [7.61, 9.89, 50.28], [4.81, 10.85, 50.14], [4.95, 7.99, 50.38], [3.49, 9.88, 48.15], [0.72, 10.85, 48.13], [0.78, 7.92, 48.11], [7.57, 9.86, 45.86], [7.59, 6.94, 45.85], [4.85, 7.9, 45.85], [0.74, 1.99, 43.6], [0.76, 10.88, 43.6], [6.21, 0.03, 43.6], [7.57, 9.86, 41.35], [4.86, 10.88, 41.35], [4.85, 7.9, 41.35], [3.47, 9.86, 39.1], [0.76, 10.88, 39.1], [6.21, 0.03, 39.1], [7.57, 9.86, 36.85], [4.86, 10.88, 36.85], [4.85, 7.9, 36.84], [3.47, 9.86, 34.6], [0.76, 10.88, 34.59], [6.21, 0.03, 34.59], [7.54, 9.79, 32.41], [4.84, 11.06, 32.5], [4.93, 7.68, 32.32], [3.61, 9.86, 30.49], [0.67, 10.92, 30.1], [6.32, 0.23, 30.5]], "relaxed_positions_A": [[0.01, 1.43, 7.22], [4.1, 1.38, 7.28], [2.07, 1.3, 7.84], [6.13, 1.26, 7.82], [8.16, 4.05, 7.98], [4.18, 4.57, 8.04], [1.9, 2.95, 8.85], [6.3, 2.93, 8.8], [5.84, 5.67, 9.0], [2.52, 5.72, 9.02], [6.1, 11.78, 9.2], [2.06, 11.71, 9.11], [6.6, 8.8, 9.3], [1.73, 8.58, 9.53], [0.02, 4.57, 10.2], [3.66, 7.38, 10.17], [8.13, 7.49, 8.68], [4.12, 3.99, 10.42], [6.16, 10.19, 10.58], [1.99, 10.26, 10.61], [6.13, 4.52, 10.67], [2.07, 4.44, 10.64], [4.07, 9.98, 10.76], [8.17, 1.46, 10.92], [4.15, 1.39, 10.96], [8.19, 10.74, 11.03], [6.38, 2.8, 11.87], [1.81, 2.85, 11.92], [2.43, 0.03, 12.07], [5.75, 0.02, 12.09], [2.3, 5.98, 11.96], [5.98, 5.85, 12.13], [1.86, 9.05, 12.37], [6.35, 9.03, 12.33], [0.0, 1.11, 13.26], [4.1, 10.35, 13.27], [0.0, 10.28, 13.31], [4.1, 1.86, 13.4], [2.05, 7.37, 13.5], [6.14, 7.37, 13.5], [2.05, 1.47, 13.6], [6.14, 1.47, 13.6], [4.1, 7.76, 13.7], [0.0, 4.38, 13.79], [4.1, 4.45, 13.83], [0.0, 7.01, 13.85], [1.79, 3.09, 14.84], [6.41, 3.09, 14.84], [5.75, 5.9, 15.02], [2.44, 5.9, 15.02], [5.96, 0.0, 15.02], [2.23, 0.0, 15.02], [6.41, 8.72, 15.2], [1.79, 8.72, 15.2], [0.0, 4.79, 16.2], [4.1, 7.35, 16.21], [0.0, 7.42, 16.25], [4.1, 4.04, 16.34], [6.14, 10.34, 16.44], [2.05, 10.34, 16.44], [6.14, 4.43, 16.54], [2.05, 4.43, 16.54], [4.1, 9.95, 16.64], [0.0, 1.52, 16.73], [4.1, 1.45, 16.77], [0.0, 10.69, 16.79], [6.41, 2.82, 17.78], [1.79, 2.82, 17.78], [2.44, 0.0, 17.96], [5.75, 0.0, 17.96], [2.23, 5.9, 17.96], [5.96, 5.9, 17.96], [1.79, 8.99, 18.14], [6.41, 8.99, 18.14], [0.0, 1.11, 19.14], [4.1, 10.35, 19.15], [0.0, 10.28, 19.19], [4.1, 1.86, 19.28], [2.05, 7.37, 19.38], [6.14, 7.37, 19.38], [2.05, 1.47, 19.48], [6.14, 1.47, 19.48], [4.1, 7.76, 19.58], [0.0, 4.38, 19.67], [4.1, 4.45, 19.71], [0.0, 7.01, 19.73], [1.79, 3.09, 20.72], [6.41, 3.09, 20.72], [5.75, 5.9, 20.9], [2.44, 5.9, 20.9], [5.96, 0.0, 20.9], [2.23, 0.0, 20.9], [6.41, 8.72, 21.08], [1.79, 8.72, 21.08], [0.0, 4.79, 22.08], [4.1, 7.35, 22.09], [0.0, 7.42, 22.13], [4.1, 4.04, 22.22], [6.14, 10.34, 22.32], [2.05, 10.34, 22.32], [6.14, 4.43, 22.42], [2.05, 4.43, 22.42], [4.1, 9.95, 22.52], [0.04, 1.5, 22.64], [4.07, 1.4, 22.63], [8.18, 10.63, 22.69], [6.56, 2.86, 23.69], [1.64, 2.94, 23.8], [2.39, 0.12, 23.72], [5.72, 0.03, 23.75], [2.19, 6.01, 23.68], [6.17, 5.7, 24.11], [1.84, 9.01, 24.04], [6.38, 8.91, 24.07], [8.18, 1.01, 24.96], [4.11, 10.29, 24.98], [0.03, 10.28, 24.98], [4.07, 1.95, 25.12], [1.99, 7.26, 25.23], [6.22, 7.38, 25.41], [2.02, 1.55, 25.36], [6.11, 1.51, 25.32], [4.14, 7.58, 25.5], [7.87, 4.4, 25.43], [4.34, 4.09, 26.88], [0.01, 7.01, 25.52], [1.43, 2.32, 27.21], [6.45, 3.02, 26.61], [5.91, 5.94, 27.44], [2.43, 5.95, 26.83], [5.85, 11.72, 26.55], [2.48, 11.64, 26.35], [6.25, 8.76, 27.07], [1.99, 8.72, 26.84], [3.87, 7.52, 27.78], [1.28, 5.45, 28.68], [6.32, 10.5, 27.94], [1.95, 10.43, 27.72], [4.04, 10.23, 28.34], [0.13, 11.27, 28.15], [2.18, 6.02, 50.24], [7.58, 6.99, 50.11], [7.72, 4.12, 50.34], [6.26, 6.02, 48.12], [3.49, 6.99, 48.09], [3.55, 4.06, 48.07], [2.14, 6.0, 45.82], [2.16, 3.08, 45.82], [7.62, 4.03, 45.82], [3.51, 9.93, 43.57], [3.53, 7.01, 43.57], [0.79, 7.97, 43.56], [2.14, 6.0, 41.32], [7.63, 7.01, 41.31], [7.62, 4.03, 41.31], [6.24, 6.0, 39.06], [3.53, 7.01, 39.06], [0.79, 7.97, 39.06], [2.14, 6.0, 36.81], [7.63, 7.01, 36.81], [7.62, 4.03, 36.81], [6.24, 6.0, 34.56], [3.53, 7.01, 34.56], [0.79, 7.97, 34.56], [2.1, 5.94, 32.34], [7.59, 6.92, 32.25], [7.65, 4.0, 32.11], [6.28, 5.92, 29.62], [3.4, 6.85, 30.25], [0.82, 8.08, 30.13], [4.91, 2.09, 50.24], [2.12, 3.05, 50.11], [2.25, 0.19, 50.34], [0.8, 2.08, 48.12], [6.22, 3.05, 48.09], [6.28, 0.12, 48.07], [4.88, 2.06, 45.82], [4.89, 10.95, 45.82], [2.15, 0.1, 45.82], [6.24, 6.0, 43.57], [6.26, 3.08, 43.57], [3.52, 4.03, 43.56], [4.88, 2.06, 41.32], [2.16, 3.08, 41.31], [2.15, 0.1, 41.31], [0.78, 2.06, 39.06], [6.26, 3.08, 39.06], [3.52, 4.03, 39.06], [4.88, 2.06, 36.81], [2.16, 3.08, 36.81], [2.15, 0.1, 36.81], [0.78, 2.06, 34.56], [6.26, 3.08, 34.56], [3.52, 4.03, 34.56], [4.81, 2.13, 32.36], [2.08, 3.03, 32.24], [1.97, 0.28, 32.19], [0.72, 1.97, 29.2], [6.17, 3.01, 30.2], [3.61, 4.0, 30.03], [7.65, 9.96, 50.24], [4.85, 10.92, 50.11], [4.99, 8.06, 50.34], [3.53, 9.95, 48.12], [0.76, 10.92, 48.09], [0.82, 7.99, 48.07], [7.61, 9.93, 45.82], [7.63, 7.01, 45.82], [4.88, 7.97, 45.82], [0.78, 2.06, 43.57], [0.8, 10.95, 43.57], [6.25, 0.1, 43.56], [7.61, 9.93, 41.32], [4.89, 10.95, 41.31], [4.88, 7.97, 41.31], [3.51, 9.93, 39.06], [0.8, 10.95, 39.06], [6.25, 0.1, 39.06], [7.61, 9.93, 36.81], [4.89, 10.95, 36.81], [4.88, 7.97, 36.81], [3.51, 9.93, 34.56], [0.8, 10.95, 34.56], [6.25, 0.1, 34.56], [7.53, 9.87, 32.37], [4.87, 11.15, 32.48], [4.96, 7.72, 32.26], [3.61, 9.94, 30.46], [0.75, 11.02, 30.1], [6.34, 0.28, 30.43]], "largest_force_eV_per_A": 0.067}, "notes_on_the_results": {"warnings": ["PbZrO₃'s bare levels, and so the dipole, are those of its partly filled plane, and may be far from a real surface's. So may the line-up, where the crystals hardly bond.", "In the slab of ThNiSn, the elements' potentials have shifted from the bulk's by amounts that differ by 0.28 eV, and their mean places its edges.", "Alone, the slab of ThNiSn has states deep in its gap, as a face that isn't fully reconstructed does. Its bare levels, the dipole and the work may therefore be far from a real surface's, and so may the line-up where the crystals hardly bond.", "The joined cell has rearranged, moving an atom of Pb in PbZrO₃ by 2.4 Å, and another search could end elsewhere.", "The crystals have begun to react or mix, and the values include that. These atoms have lost at least half of their shortest bonds to their own crystal, and are bonded to the other: 1 Pb of PbZrO₃ (from O to Ni)."]}, "run_times": ["structure search with the learned potential PET-MAD and D3 (230 atoms): 720 s on 16 vCPUs (AMD EPYC).", "r²SCAN+rVV10 potentials and edges of a bulk crystal in our DFT code, 2 runs (3 to 40 atoms): 6 to 16 s each on 16 vCPUs (AMD EPYC, Intel Xeon).", "HSE06 band edges of a bulk crystal in our DFT code (40 atoms): 50 s on 60 vCPUs (AMD EPYC).", "HSE06 band edges of a bulk crystal in our DFT code (3 atoms): 14 s on 16 vCPUs (AMD EPYC).", "r²SCAN+rVV10 relaxation of a slab in our DFT code, 5 runs (90 to 230 atoms): 143 to 2,456 s each on 16 vCPUs (AMD EPYC, Intel Xeon).", "r²SCAN+rVV10 single point of a slab in our DFT code, 2 runs (230 atoms): 372 to 446 s each on 60 vCPUs (Intel Xeon).", "r²SCAN+rVV10 single point of a slab in our DFT code, 3 runs (90 to 140 atoms): 109 to 200 s each on 16 vCPUs (Intel Xeon)."]}